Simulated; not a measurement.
{"material": "P6₃/mmc PdTe(10-10) on I-42d CuBS₂(110)", "family": "metals on semiconductors and insulators", "design": {"substrate": "CuBS2", "film": "PdTe", "fit": 1}, "method": "One abrupt interface between two stoichiometric slabs in vacuum, at 0 K, with the film strained to the substrate. Indices are on the axes of each space group's standard setting. Each crystal was relaxed beforehand in r²SCAN+rVV10 in VASP. The learned potential PET-MAD ranked its faces and endings, and with D3 chose the arrangement, and but for magnetic metals and some other magnets set the film's thinning and inner displacements and each slab's far face, which DFT holds as they are. r²SCAN+rVV10 in our DFT code (PAW, 480 eV, dipole correction) relaxed up to 6 Å on each side of the interface, and the same atoms of each slab alone, for up to three pairs of endings. The values are those of the pair with the highest work of separation less the cost of its two cuts, which is the potential's less what the bare slabs gain in DFT. Band edges are those of the unstrained bulk crystals in HSE06, plus any spin–orbit shift from r²SCAN in VASP, lined up by the atoms' potentials in each slab's middle, and followed to the interface along any field there.", "check_against_measurements": {"summary": "The barriers were compared with published measurements on 249 pairs, whatever face was measured and with a pair's two barriers related by its measured gap, and were 0.45 eV off for electrons and 0.53 for holes (root mean square), with the largest misses on wide gaps. Their differences between two substrates under one metal beat predicting none, though for electrons only narrowly without the gaps of over 5 eV, but those between two metals on one substrate didn't: they were 0.44 eV off against 0.38, though 70% of those measured at 0.2 eV or more had the right sign. The works were compared with those of 62 pairs, mostly from liquid drops on ceramics or glass and then raised by 28% (the median by which the solid metals' calculated surface energies exceed their liquids' measured surface tensions), and were 0.76 J/m² too high on average, most of all on nitrides, SiC and diamond, and their differences were worse than predicting none (1.04 against 0.54 J/m²). The dipole is unchecked. Where two metals' barriers were calculated to differ by 0.65 eV or more, the measured difference was typically a third of that, so a ranking of metals is the calculation's, and may not hold in real contacts. The 25 electron barriers that were calculated at 0.6 eV or less, with 1.5 eV or more for holes, were 0.5 eV too low on average. About a fifth of the library was added after this comparison: most of its magnets, ordered alloys and semimetals, every crystal of over 24 atoms, and those with Pr, Nd or a noble gas. Eleven electron barriers with those metals, seven of them Cr's, were then 0.77 eV off, or 0.43 without Cr on BN, which was 2.2 eV too low. Three more were stopped unfinished.", "properties": {"electron barrier": {"bar": "missed, with an error in a change of substrate of 0.63 eV, against a bar of 0.40 and 1.31 for predicting no change", "least_change_taken_as_resolved": "0.65 eV"}, "hole barrier": {"bar": "missed, with an error in a change of substrate of 0.80 eV, against a bar of 0.40 and 1.71 for predicting no change", "least_change_taken_as_resolved": "0.8 eV"}}, "failed": {"a barrier's change between two metals on one substrate": "an error of 0.44 eV, against a bar of 0.40 and 0.38 for predicting no change", "work of separation": "an error in a change of 1.04 J/m², against a bar of 0.45 and 0.54 for predicting no change"}}, "known_limit": "Against measurements of liquid metals on crystals with a gap, this method's works of separation did worse than predicting no change. They are those of ideal, clean faces, and can be many times the measured ones, above all on diamond, SiC and nitrides. Our DFT code often warns that a k-mesh, which is shifted off Γ, lacks the crystal's symmetry. For 107 bulk crystals with that warning, the HSE06 gaps were within 0.1 eV of VASP's. Its effect on the slabs is untested.", "warnings": ["Nothing tests how far the two crystals would react in time, or whether this interface could be grown. Other faces, endings or oxygen contents can give very different values."], "substrate": {"formula": "CuBS2", "space_group": "I-42d", "lattice_lengths_A": [4.974, 4.974, 9.012], "face": "(110)", "cells_in_the_ending": 1, "outer_planes_before_relaxing": "CuBS, S at 0.4 Å, CuBS at 1.9 Å, S at 2.1 Å", "on_the_relaxed_bare_face": "each element's outermost atom lies at a depth of 0.0 Å for S, 0.8 Å for Cu and 1.0 Å for B", "hse06_gap_eV": 2.74, "r2scan_rvv10_gap_without_spin_orbit_coupling_eV": 1.91, "spin_orbit_coupling_included": true, "bare_ionisation_energy_eV": 6.03, "bare_electron_affinity_eV": 3.29}, "film": {"formula": "PdTe", "space_group": "P6_3/mmc", "lattice_lengths_A": [4.17, 4.17, 5.708], "face": "(10-10)", "cells_in_the_ending": 1, "outer_planes_before_relaxing": "Te, Pd₂ at 1.2 Å, Te at 2.4 Å", "on_the_relaxed_bare_face": "each element's outermost atom lies at a depth of 0.0 Å for Te and 1.2 Å for Pd", "note": "The lattice lengths are the unstrained crystal's, and the bare levels the strained film's.", "bare_work_function_eV": 4.97}, "fit": "4 cells of PdTe(10-10) on 3 of CuBS₂(110), with [1-21-3] along [1-10], in 95.1 Å² and 196 atoms; the film is strained by +2.8% and −2.9% in the plane and −0.3% along its normal", "values": {"electron_barrier_eV": 1.5, "hole_barrier_eV": 1.23, "work_of_separation_J_per_m2": 0.37, "shortest_distance_across_A": 2.63, "interface_dipole_eV": 0.17}, "standard_errors": {}, "definitions": {"electron_barrier_eV": "The substrate's conduction edge less the Fermi level.", "hole_barrier_eV": "The Fermi level less the substrate's valence edge.", "work_of_separation_J_per_m2": "The energy to part the interface into two relaxed slabs, with the film still strained.", "shortest_distance_across_A": "The shortest distance between an atom of the substrate and one of the film.", "interface_dipole_eV": "How far joining raises the film's levels against the substrate's, from where a common vacuum level puts them."}, "search": ["the learned potential PET-MAD, with D3's dispersion, relaxed 32 placings, and has a work of separation of 0.40 J/m² for this one", "CuBS₂ ends, before relaxing and in one cell of its face, in CuBS, S at 0.4 Å, CuBS at 1.9 Å, S at 2.1 Å", "PdTe ends, before relaxing and in one cell of its face, in Te, Pd₂ at 1.2 Å, Te at 2.4 Å"], "other_endings": [], "bonding": "shortest distance across 2.63 Å (Te–Cu, the film's atom first); contacts within 1.17 times their covalent radii and 0.7 Å of both atoms' shortest: Te–Cu 3.2 per nm² at 2.63–3.01 Å", "structure": {"cell_A": [[4.329, 5.545, 0.0], [-12.82, 5.545, 0.0], [0.0, 0.0, 48.0]], "symbols": "S Cu B S S Cu B S S Cu B S S Cu B S S Cu B S S Cu B S S Cu B S S Cu B S S Cu B S S Cu B S S Cu B S S Cu B S S Cu B S S Cu B S S Cu B S S Cu B S S Cu B S S Cu B S S Cu B S S Cu B S S Cu B S S Cu B S S Cu B S S Cu B S S Cu B S S Cu B S S Cu B S S Cu B S S Cu B S S Cu B S S Cu B S S Cu B S S Cu B S Te Pd Pd Te Te Pd Pd Te Te Pd Pd Te Te Pd Pd Te Te Pd Pd Te Te Pd Pd Te Te Pd Pd Te Te Pd Pd Te Te Pd Pd Te Te Pd Pd Te Te Pd Pd Te Te Pd Pd Te Te Pd Pd Te Te Pd Pd Te Te Pd Pd Te Te Pd Pd Te", "substrate_atoms": 132, "positions_from_the_learned_potential_A": [[-5.33, 6.14, 7.2], [-4.69, 8.1, 7.99], [-6.69, 5.46, 8.13], [-7.01, 3.59, 7.83], [-2.21, 6.33, 9.23], [-4.45, 5.57, 9.23], [-7.77, 8.27, 9.43], [-5.94, 8.87, 9.65], [-7.41, 3.3, 11.0], [-7.1, 5.52, 11.2], [-4.94, 8.32, 11.2], [-5.02, 6.39, 11.35], [-5.71, 9.16, 12.76], [-7.8, 8.32, 12.95], [-4.25, 5.55, 12.95], [-2.39, 6.09, 13.13], [-5.25, 6.09, 14.52], [-4.94, 8.32, 14.71], [-7.1, 5.55, 14.71], [-7.18, 3.61, 14.89], [-2.16, 6.39, 16.28], [-4.25, 5.55, 16.46], [-7.8, 8.32, 16.46], [-5.94, 8.86, 16.65], [-7.41, 3.32, 18.04], [-7.1, 5.55, 18.22], [-4.94, 8.32, 18.22], [-5.02, 6.39, 18.41], [-5.71, 9.16, 19.8], [-7.8, 8.32, 19.98], [-4.25, 5.55, 19.98], [-2.39, 6.09, 20.17], [-5.26, 6.08, 21.57], [-4.95, 8.31, 21.74], [-7.12, 5.52, 21.72], [-7.19, 3.6, 21.9], [-2.15, 6.39, 23.3], [-10.06, 5.77, 23.71], [-7.77, 8.28, 23.42], [-5.96, 8.96, 23.68], [-3.09, 8.73, 25.02], [-7.1, 5.46, 25.25], [-4.8, 7.95, 24.72], [-5.13, 6.47, 25.65], [-11.05, 6.14, 7.2], [-10.41, 8.1, 7.99], [-12.4, 5.46, 8.13], [-8.4, 9.14, 7.83], [-7.92, 6.33, 9.23], [-10.17, 5.57, 9.23], [-0.67, 2.72, 9.43], [1.16, 3.33, 9.65], [-8.79, 8.84, 11.0], [-8.49, 11.07, 11.2], [-10.65, 8.32, 11.2], [-10.73, 6.39, 11.35], [1.39, 3.61, 12.76], [-0.69, 2.77, 12.95], [-9.96, 5.55, 12.95], [-8.11, 6.09, 13.13], [-10.96, 6.09, 14.52], [-10.66, 8.32, 14.71], [0.0, 0.0, 14.71], [-8.57, 9.16, 14.89], [-7.88, 6.39, 16.28], [-9.96, 5.55, 16.46], [-0.69, 2.77, 16.46], [1.16, 3.32, 16.65], [-8.8, 8.86, 18.04], [0.0, 0.0, 18.22], [-10.66, 8.32, 18.22], [-10.74, 6.39, 18.41], [1.39, 3.61, 19.8], [-0.69, 2.77, 19.98], [-9.96, 5.55, 19.98], [-8.11, 6.09, 20.17], [-10.97, 6.08, 21.58], [2.15, 2.77, 21.74], [4.32, 5.54, 21.75], [-8.58, 9.15, 21.9], [-7.87, 6.35, 23.29], [1.42, 5.75, 23.65], [-0.67, 2.78, 23.48], [1.15, 3.41, 23.7], [-8.8, 8.61, 24.99], [-8.41, 10.84, 25.23], [-10.53, 7.88, 24.71], [-10.88, 6.46, 25.73], [0.38, 6.14, 7.2], [-3.3, 2.56, 7.99], [-0.97, 5.46, 8.13], [-1.3, 3.59, 7.83], [-0.82, 0.78, 9.23], [1.27, 5.57, 9.23], [-2.05, 8.27, 9.43], [-4.55, 3.33, 9.65], [-1.69, 3.3, 11.0], [-1.38, 5.52, 11.2], [-3.55, 2.78, 11.2], [0.7, 6.39, 11.35], [-4.33, 3.61, 12.76], [-6.41, 2.77, 12.95], [1.47, 5.55, 12.95], [-1.0, 0.55, 13.13], [0.47, 6.09, 14.52], [-3.55, 2.77, 14.71], [-1.39, 5.55, 14.71], [-1.47, 3.61, 14.89], [-0.77, 0.84, 16.28], [1.47, 5.55, 16.46], [-6.41, 2.77, 16.46], [-4.55, 3.32, 16.65], [-1.7, 3.32, 18.04], [-1.39, 5.55, 18.22], [-3.55, 2.77, 18.22], [0.7, 6.39, 18.41], [-4.33, 3.61, 19.8], [-2.08, 8.32, 19.98], [1.47, 5.55, 19.98], [-1.0, 0.55, 20.17], [0.46, 6.08, 21.57], [-3.56, 2.77, 21.74], [-1.4, 5.54, 21.74], [-1.47, 3.6, 21.9], [-0.75, 0.83, 23.34], [-4.33, 5.77, 23.65], [-6.39, 2.77, 23.46], [-4.58, 3.43, 23.69], [-1.73, 3.31, 24.98], [-1.37, 5.59, 25.3], [-3.41, 2.45, 24.74], [0.67, 6.49, 25.66], [0.84, 5.38, 40.8], [-1.01, 7.1, 39.61], [-2.68, 2.26, 39.61], [-1.85, 4.68, 38.61], [-4.01, 1.91, 37.21], [-0.51, 5.03, 36.1], [2.19, 5.72, 36.11], [-1.32, 2.6, 34.92], [0.84, 5.38, 33.7], [-1.04, 7.12, 32.51], [-2.69, 2.27, 32.53], [-1.87, 4.68, 31.41], [-4.07, 1.93, 30.01], [-0.48, 5.01, 29.02], [2.21, 5.81, 29.1], [-1.22, 2.59, 27.96], [-5.57, 8.15, 40.8], [-7.42, 9.88, 39.61], [-9.09, 5.04, 39.61], [-8.26, 7.46, 38.61], [-10.42, 4.68, 37.21], [-6.92, 7.8, 36.1], [-4.22, 8.49, 36.11], [-7.73, 5.38, 34.92], [-5.57, 8.15, 33.7], [-7.4, 9.86, 32.49], [-9.06, 5.02, 32.49], [-8.24, 7.45, 31.36], [-10.35, 4.66, 30.01], [-6.91, 7.84, 28.95], [-4.18, 8.42, 28.86], [-7.75, 5.4, 27.78], [-4.53, 3.99, 40.8], [-6.38, 5.72, 39.61], [-3.72, 6.42, 39.61], [-7.22, 3.3, 38.61], [-5.05, 6.07, 37.21], [-5.88, 3.64, 36.1], [-3.18, 4.34, 36.11], [-2.36, 6.76, 34.92], [-4.53, 3.99, 33.7], [-6.38, 5.71, 32.46], [-3.73, 6.43, 32.49], [-7.22, 3.28, 31.32], [-5.03, 6.06, 29.94], [-5.9, 3.67, 28.89], [-3.16, 4.29, 28.96], [-2.31, 6.58, 27.69], [-10.94, 6.76, 40.8], [0.03, 2.94, 39.61], [2.69, 3.65, 39.61], [-0.81, 0.53, 38.61], [1.36, 3.29, 37.21], [0.53, 0.87, 36.1], [-9.59, 7.11, 36.11], [-8.77, 9.53, 34.92], [-10.94, 6.76, 33.7], [0.02, 2.97, 32.53], [2.72, 3.62, 32.54], [-0.8, 0.53, 31.48], [1.4, 3.33, 30.07], [0.58, 0.9, 29.16], [-9.56, 7.15, 28.93], [-8.75, 9.75, 27.89]], "relaxed_positions_A": [[-5.33, 6.14, 7.2], [-4.69, 8.1, 7.99], [-6.69, 5.46, 8.13], [-7.01, 3.59, 7.83], [-2.21, 6.33, 9.23], [-4.45, 5.57, 9.23], [-7.77, 8.27, 9.43], [-5.94, 8.87, 9.65], [-7.41, 3.3, 11.0], [-7.1, 5.52, 11.2], [-4.94, 8.32, 11.2], [-5.02, 6.39, 11.35], [-5.71, 9.16, 12.76], [-7.8, 8.32, 12.95], [-4.25, 5.55, 12.95], [-2.39, 6.09, 13.13], [-5.25, 6.09, 14.52], [-4.94, 8.32, 14.71], [-7.1, 5.55, 14.71], [-7.18, 3.61, 14.89], [-2.16, 6.39, 16.28], [-4.25, 5.55, 16.46], [-7.8, 8.32, 16.46], [-5.94, 8.86, 16.65], [-7.41, 3.32, 18.04], [-7.1, 5.55, 18.22], [-4.94, 8.32, 18.22], [-5.02, 6.39, 18.41], [-5.71, 9.16, 19.8], [-7.8, 8.32, 19.98], [-4.25, 5.55, 19.98], [-2.39, 6.09, 20.17], [-5.25, 6.08, 21.58], [-4.95, 8.31, 21.73], [-7.12, 5.51, 21.73], [-7.19, 3.59, 21.9], [-2.15, 6.38, 23.32], [-10.07, 5.75, 23.76], [-7.77, 8.28, 23.43], [-5.96, 8.95, 23.67], [-3.1, 8.72, 25.02], [-7.14, 5.44, 25.29], [-4.8, 7.92, 24.71], [-5.16, 6.46, 25.67], [-11.05, 6.14, 7.2], [-10.41, 8.1, 7.99], [-12.4, 5.46, 8.13], [-8.4, 9.14, 7.83], [-7.92, 6.33, 9.23], [-10.17, 5.57, 9.23], [-0.67, 2.72, 9.43], [1.16, 3.33, 9.65], [-8.79, 8.84, 11.0], [-8.49, 11.07, 11.2], [-10.65, 8.32, 11.2], [-10.73, 6.39, 11.35], [1.39, 3.61, 12.76], [-0.69, 2.77, 12.95], [-9.96, 5.55, 12.95], [-8.11, 6.09, 13.13], [-10.96, 6.09, 14.52], [-10.66, 8.32, 14.71], [0.0, 0.0, 14.71], [-8.57, 9.16, 14.89], [-7.88, 6.39, 16.28], [-9.96, 5.55, 16.46], [-0.69, 2.77, 16.46], [1.16, 3.32, 16.65], [-8.8, 8.86, 18.04], [0.0, 0.0, 18.22], [-10.66, 8.32, 18.22], [-10.74, 6.39, 18.41], [1.39, 3.61, 19.8], [-0.69, 2.77, 19.98], [-9.96, 5.55, 19.98], [-8.11, 6.09, 20.17], [-10.97, 6.08, 21.58], [2.15, 2.77, 21.74], [4.32, 5.53, 21.74], [-8.59, 9.14, 21.89], [-7.88, 6.35, 23.29], [1.41, 5.74, 23.68], [-0.67, 2.78, 23.47], [1.16, 3.4, 23.69], [-8.8, 8.63, 24.99], [-8.41, 10.86, 25.22], [-10.52, 7.87, 24.72], [-10.9, 6.46, 25.76], [0.38, 6.14, 7.2], [-3.3, 2.56, 7.99], [-0.97, 5.46, 8.13], [-1.3, 3.59, 7.83], [-0.82, 0.78, 9.23], [1.27, 5.57, 9.23], [-2.05, 8.27, 9.43], [-4.55, 3.33, 9.65], [-1.69, 3.3, 11.0], [-1.38, 5.52, 11.2], [-3.55, 2.78, 11.2], [0.7, 6.39, 11.35], [-4.33, 3.61, 12.76], [-6.41, 2.77, 12.95], [1.47, 5.55, 12.95], [-1.0, 0.55, 13.13], [0.47, 6.09, 14.52], [-3.55, 2.77, 14.71], [-1.39, 5.55, 14.71], [-1.47, 3.61, 14.89], [-0.77, 0.84, 16.28], [1.47, 5.55, 16.46], [-6.41, 2.77, 16.46], [-4.55, 3.32, 16.65], [-1.7, 3.32, 18.04], [-1.39, 5.55, 18.22], [-3.55, 2.77, 18.22], [0.7, 6.39, 18.41], [-4.33, 3.61, 19.8], [-2.08, 8.32, 19.98], [1.47, 5.55, 19.98], [-1.0, 0.55, 20.17], [0.47, 6.09, 21.58], [-3.56, 2.78, 21.75], [-1.4, 5.53, 21.75], [-1.47, 3.6, 21.89], [-0.76, 0.83, 23.33], [-4.33, 5.76, 23.7], [-6.39, 2.77, 23.47], [-4.57, 3.41, 23.69], [-1.72, 3.27, 24.99], [-1.41, 5.56, 25.37], [-3.4, 2.39, 24.73], [0.65, 6.45, 25.67], [0.86, 5.37, 40.85], [-0.99, 7.1, 39.67], [-2.67, 2.26, 39.67], [-1.83, 4.68, 38.66], [-4.0, 1.9, 37.27], [-0.49, 5.02, 36.15], [2.21, 5.72, 36.16], [-1.3, 2.6, 34.97], [0.86, 5.37, 33.75], [-1.01, 7.11, 32.55], [-2.67, 2.26, 32.54], [-1.86, 4.67, 31.46], [-4.07, 1.93, 30.07], [-0.45, 5.02, 29.07], [2.22, 5.79, 29.14], [-1.2, 2.6, 28.04], [-5.55, 8.15, 40.85], [-7.4, 9.87, 39.67], [-9.08, 5.03, 39.67], [-8.24, 7.45, 38.66], [-10.41, 4.68, 37.27], [-6.9, 7.79, 36.15], [-4.2, 8.49, 36.16], [-7.71, 5.37, 34.97], [-5.55, 8.14, 33.75], [-7.39, 9.87, 32.54], [-9.04, 5.02, 32.52], [-8.2, 7.45, 31.42], [-10.33, 4.66, 30.07], [-6.89, 7.84, 29.0], [-4.16, 8.42, 28.93], [-7.77, 5.39, 27.84], [-4.51, 3.99, 40.85], [-6.36, 5.71, 39.67], [-3.71, 6.42, 39.67], [-7.2, 3.29, 38.66], [-5.04, 6.06, 37.27], [-5.86, 3.64, 36.15], [-3.16, 4.33, 36.16], [-2.34, 6.76, 34.97], [-4.51, 3.99, 33.75], [-6.35, 5.71, 32.51], [-3.7, 6.42, 32.54], [-7.2, 3.28, 31.39], [-5.01, 6.08, 30.01], [-5.89, 3.74, 28.97], [-3.16, 4.26, 29.01], [-2.31, 6.5, 27.74], [-10.92, 6.76, 40.85], [0.05, 2.94, 39.67], [2.7, 3.64, 39.67], [-0.79, 0.52, 38.66], [1.37, 3.29, 37.27], [0.55, 0.86, 36.15], [-9.57, 7.1, 36.16], [-8.75, 9.53, 34.97], [-10.92, 6.76, 33.75], [0.04, 2.97, 32.56], [2.74, 3.62, 32.57], [-0.77, 0.53, 31.51], [1.42, 3.32, 30.13], [0.6, 0.89, 29.19], [-9.56, 7.14, 29.02], [-8.74, 9.7, 27.98]], "largest_force_eV_per_A": 0.03}, "run_times": ["structure search with the learned potential PET-MAD and D3 (196 atoms): 461 s on 16 vCPUs (AMD EPYC).", "r²SCAN+rVV10 potentials and edges of a bulk crystal in our DFT code (8 atoms): 5 s on 16 vCPUs (AMD EPYC).", "HSE06 band edges of a bulk crystal in our DFT code (8 atoms): 9 s on 16 vCPUs (AMD EPYC).", "r²SCAN+rVV10 relaxation of a slab in our DFT code, 3 runs (64 to 196 atoms): 130 to 1,049 s each on 16 vCPUs (AMD EPYC, Intel Xeon).", "r²SCAN+rVV10 single point of a slab in our DFT code (196 atoms): 528 s on 60 vCPUs (Intel Xeon).", "r²SCAN+rVV10 single point of a slab in our DFT code, 2 runs (64 to 132 atoms): 161 to 488 s each on 16 vCPUs (AMD EPYC, Intel Xeon)."]}